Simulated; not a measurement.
{"formula": "Sr2Rh2Br", "space_group": "P6_3/mmc", "property": "orbital make-up of the electronic states", "method": {"name": "r²SCAN+rVV10, with Löwdin's projections of the states", "program": "our DFT code", "known_error": "In our tests on 61 crystals, our DFT code and VASP agreed within 0.05 eV on a centre and 1 point on a share nine times in ten, but another choice of orbitals often changes a share by 10 to 60% of itself, and typically moves a centre by 0.1 eV, or by 0.3 for an early metal's d and 0.7 for a metal's p."}, "notes": ["Our DFT code projects the states on free atoms' orbitals, made orthogonal by Löwdin's method, and our own script averages over energy, so counts and shares are approximate.", "A shell's centre is the mean energy of the middle 80% of its filled states, over all its element's atoms, and its marks are the means around their 10% and 90% points. Its count includes its share of the bonds, so a formally empty shell has one too.", "Energies are from the Fermi level, and states are counted down to −12 eV, or −17 for Br 4p. A shell may have gaps between its marks, so its centre is a mean and needn't be a level. Weight in a distant band can pull a mark far out, and the centre too.", "Densities of states are of both spins, and are converged to about 5%, except beside narrow peaks and in dips. Those at the Fermi level are averaged over about 0.1 eV, so beside a steep edge they take in its tail.", "The rest of the states lies in shells that aren't named, such as most elements' outer s, or in no orbital, as between the atoms. Most metals' empty p shells aren't projected on, so their neighbours' counts and shares take in part of that weight.", "The empty d shell of Sr is projected on for the shares, and not for the counts.", "The d shell of Sr is wide enough to take in part of the neighbours' states, so its weight at the Fermi level can be too high.", "These states are calculated without spin–orbit coupling, which would split Br 4p.", "The remaining notes are on the crystal's structure and ground state.", "r²SCAN+rVV10 can give a metal moments that are too large, or that the real one lacks, and can choose the wrong order."], "caution": "The crystal's structure or ground state is in some doubt; see the notes after the results.", "values": {"filled_shells": {"Rh 4d": {"electrons_per_atom": 8.5, "centre_eV": -2.48, "lower_mark_eV": -4.0, "upper_mark_eV": -0.8}, "Br 4p": {"electrons_per_atom": 5.7, "centre_eV": -5.51, "lower_mark_eV": -6.0, "upper_mark_eV": -4.9}}, "states_at_the_fermi_level_per_eV_per_atom": 0.49, "mean_states_per_eV_per_atom_in_ranges_from_the_fermi_level": {"−1.5 to 0 eV": 0.8, "−0.3 to 0 eV": 0.52, "0 to 0.3 eV": 0.66, "0 to 1.5 eV": 0.44}, "shares_at_the_fermi_level_percent": {"Rh 4d": 75, "Sr 4d": 14, "Br 4p": 1, "the rest": 10}, "states_at_the_fermi_level_per_eV_per_atom_of_its_element": {"Sr 4d": 0.18, "Rh 4d": 0.92, "Br 4p": 0.018}}, "structure": {"cell": {"a": 4.286, "c": 17.138}, "sites": [["Sr", "4e", 0, 0, 0.1178], ["Rh", "4f", "1/3", "2/3", 0.5017], ["Br", "2c", "1/3", "2/3", 0.25]], "relaxed_in": "r²SCAN+rVV10", "starting_structure": "a guess, made by putting other elements into another crystal's structure, and relaxing or resizing it with learned potentials"}, "ground_state": {"method": "r²SCAN+rVV10", "program": "our DFT code", "energy_above_hull_meV_per_atom": 0, "magnetic_order": "antiferromagnetic", "kind_of_order_is_decided_in_this_method": false}, "notes_on_the_results": {"notes": ["Within 1.5 eV of the Fermi level the density of states, per eV and atom and averaged over about 0.1 eV, is highest (1.18) at −1.10 eV. Within 1.5 eV of the Fermi level it is lowest (0.14) at +0.65 eV.", "The remaining notes are on the crystal's structure and ground state.", "The magnetic order is undecided, since the lowest states are too close to rank with confidence.", "The ground state leaves out spin–orbit coupling, which is strong on Rh, and can change or remove the moments, and with them the order and any gap."]}, "run_times": {"this_property": ["Our DFT code, r²SCAN+rVV10 single point with density of states, 2 runs (10 atoms, 300 k-points, 1,296-point k-mesh for the density of states, spin-polarised): 43 to 47 s each on 16 vCPUs (AMD EPYC).", "Of these, the runs added for the analysis of the shells (methods run: r²SCAN+rVV10) used 11 vCPU-minutes.", "Of these, the runs added for the analysis of the Fermi level (methods run: r²SCAN+rVV10) used 13 vCPU-minutes.", "A calculation may also rest on runs that weren't added for it."]}}